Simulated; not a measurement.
{"property": "binding of a point defect to a dislocation", "host": "Ta", "host_structure": "bcc", "dislocation": "1/2⟨111⟩ 71° mixed dislocation", "burgers_vector": "1/2⟨111⟩, 2.84 Å long", "line": "⟨111⟩", "glide_plane": "{110}", "defect": "Nb in place of Ta", "series": ["Substitutes for Ta, and its vacancy, at the 1/2⟨111⟩ 71° mixed dislocation in Ta, by defect", "Nb in place of Ta at the dislocations of Ta, by dislocation", "Substitutional Nb at the 1/2⟨111⟩ 71° mixed dislocation in bcc elements, by host"], "definition": "The defect's energy in the perfect crystal less that at its best place found at the core, each over the same cell without it, so that a positive value means attraction. The defect is defined by the atoms added and removed, and may take any shape.", "cell": "A periodic cell of 414 atoms, 8.5 Å long along the line, has two straight dislocations of opposite sign. Each lies 19 Å from the nearest other, and the cell was strained to cancel its mean normal stresses across the line, which leaves shear stresses of up to 0.2 GPa. One dislocation takes the defect.", "method": "Plane-wave PAW DFT in our DFT code, at 0 K, with no vibrations or spin–orbit coupling. Every run has a cutoff of 330 eV (the middle of its fade, and below the program's default for many elements), with our DFT code's larger frozen core for Ta, and Gaussian smearing of 0.25 eV. PBEsol relaxed the structures, at its own lattice. The values in r²SCAN and RPBE are single points on those, scaled to each one's own volume. Each supercell's energy follows our DFT code's search for lower electronic states, magnetic ones included. The reference is a perfect supercell of 216 atoms with the same length along the line. Forces are under 0.02 eV/Å, with the atoms over 11 Å across the line from the defect held, on a 1×1×2 k-mesh that is shifted by a quarter step. Half-shifted meshes of 2×2×7 and 3×3×7 in the two cells, run from the same moments with no new search, change PBEsol's binding by +0.00 eV, which is added to each method's value. They also decide between places within 0.08 eV.", "search": "At the core the learned potential PET-MAD made 33 relaxations, from unlike sites and from random leaps. DFT relaxed 5 structures: the lowest of those and some sites picked for their strain or bonding. The perfect crystal was searched likewise, with 1 in DFT.", "known_errors": "This kind of calculation narrowly missed its check against measurements. r²SCAN gave 9 of 13 bindings within a factor of 1.5 (median error 18%), while H in Al, N in Fe, O in Ta and Ag in Al were 36 to 70% too weak. Differences between like cases had 13 of 16 signs right, but a median error of 53%, where 50% was allowed. That covers only the hosts Al, Fe, Ni, Cu, Ag, Ta and W. In a test with embedded-atom potentials, this cell bound a vacancy 14% more strongly in W and 15% more strongly in Fe than a cell over twice as wide. In 5 DFT repeats, a line at least half as long again changed the binding by 0.015 eV (3%) on average. In 11 random cases, a search twice as wide and from another seed changed none by over 0.03 eV (3%). On nine bindings in Al, Cu, Mo and W, eight of them in smaller cells, r²SCAN in VASP differed by 0.012 eV (2%) on average, and by at most 0.035 eV (9%). On 27 in Al, Nb and Ta it differed by 0.029 eV (4%) on average, and most for Fe, whose moments differed too: by 0.12 eV (14%) in Ta, and by 0.23 eV in Nb, where our DFT code found no binding. In 58 tests of r²SCAN, PBEsol and RPBE on small cells, these settings gave forces within 0.5% of those at 600 eV with the default cores.", "binding_energy_eV": {"PBEsol": 0.05, "r²SCAN": 0.05, "RPBE": 0.05}, "agreement": "All find attraction. They span 0.00 eV, or 0% of their mean size.", "by_place": {"about": "PBEsol's binding at each unlike place that it relaxed, on the relaxations' mesh, plus the finer meshes' change of the best place's binding. So the other rows can be 0.1 eV off.", "columns": ["x from the core's middle (Å)", "y", "the clean site's volume (% over the crystal's)", "nearest atoms", "binding (eV)"], "rows": [[3.6, -0.4, -1.4, "10 Ta at 2.57–3.19 Å", 0.05], [-1.2, -0.6, -4.4, "10 Ta at 2.57–3.17 Å", 0.03], [1.2, -0.6, -4.3, "10 Ta at 2.57–3.18 Å", 0.03], [-1.5, 1.9, 9.8, "13 Ta at 2.83–3.46 Å", 0.02], [-2.6, -12.3, -0.2, "14 Ta at 2.81–3.30 Å", 0.0, "between the dislocations"]]}, "structures_in_PBEsol": {"about": "Of the main states. Atoms are given in Å from the guest, with z along the line, and at the core y normal to {110}. The crystal's nearest neighbours are 2.84 Å apart. A Löwdin charge depends on its basis, and suits only a comparison of the two places.", "clean_core": {"atoms_unlike_the_crystal's_by_common_neighbour_analysis_in_2.84_ang_of_line": {"other": 4}}, "at_the_core": {"ang_from_the_core's_middle": 3.7, "side": "the extra half-plane's (compressed)", "clean_site's_Voronoi_volume_percent_over_the_crystal's": -1.4, "nearest_atoms": "10 Ta at 2.57–3.19 Å", "ang_off_its_site": 0.01, "host_atoms_that_moved_over_0.3_bonds": 0, "Lowdin_charge_e": 0.04, "moment_added_to_the_cell_muB": 0.0, "atoms": ["Nb 0.00 0.00 0.00", "Ta -2.42 -0.23 -0.82", "Ta 2.52 0.17 0.87", "Ta 0.83 2.42 -1.15", "Ta 0.01 -0.01 -2.83", "Ta 0.00 0.00 2.85", "Ta -1.07 -2.51 0.96", "Ta 1.45 -2.32 -0.97", "Ta 0.83 2.43 1.70", "Ta -2.12 2.26 0.67", "Ta -2.46 -0.22 2.03", "Ta 2.55 0.17 -1.98", "Ta 1.46 -2.33 1.87", "Ta -1.07 -2.53 -1.89", "Ta -2.11 2.25 -2.17"]}, "in_the_perfect_crystal": {"nearest_atoms": "14 Ta at 2.83–3.30 Å", "ang_off_its_site": 0.0, "host_atoms_that_moved_over_0.3_bonds": 0, "Lowdin_charge_e": 0.05, "moment_added_to_the_cell_muB": 0.0, "atoms": ["Nb 0.00 0.00 0.00", "Ta -1.33 -2.31 0.94", "Ta 1.33 2.31 -0.94", "Ta 1.34 -2.31 -0.94", "Ta -1.33 2.31 0.94", "Ta -2.67 0.00 -0.94", "Ta 2.67 0.00 0.95", "Ta 0.00 0.00 -2.84", "Ta 0.00 0.00 2.84", "Ta -1.34 -2.33 -1.90", "Ta 1.35 -2.33 1.90", "Ta -2.69 0.00 1.90", "Ta 2.69 0.00 -1.90", "Ta -1.35 2.33 -1.90", "Ta 1.35 2.33 1.90"]}}, "run_times": ["PBEsol relaxation of the host alone in the dipole's cell, with a search for lower electronic states, in our DFT code (414 atoms): 94 s on one H200.", "a search of a defect's sites and shapes, with the learned potential PET-MAD, 2 runs (216 to 414 atoms): 50 to 118 s each on 16 vCPUs (Intel Xeon).", "PBEsol relaxation of the defect in the dipole's cell, with a search for lower electronic states, in our DFT code, 5 runs (414 atoms): 85 to 95 s each on one H100.", "PBEsol single point of the host alone in the dipole's cell, on a finer mesh, in our DFT code (414 atoms): 33 s on one H200.", "PBEsol single point of the defect in the dipole's cell, on a finer mesh, in our DFT code, 3 runs (414 atoms): 30 s each on one H100.", "r²SCAN single point of the defect in the dipole's cell, with a search for lower electronic states, in our DFT code (414 atoms): 143 s on one H100.", "r²SCAN single point of the host alone in the dipole's cell, with a search for lower electronic states, in our DFT code (414 atoms): 128 s on one H100.", "RPBE single point of the defect in the dipole's cell, with a search for lower electronic states, in our DFT code (414 atoms): 73 s on one H100.", "RPBE single point of the host alone in the dipole's cell, with a search for lower electronic states, in our DFT code (414 atoms): 69 s on one H200.", "PBEsol relaxation of the host alone in the perfect supercell, with a search for lower electronic states, in our DFT code (216 atoms): 680 s on 16 vCPUs (AMD EPYC).", "PBEsol relaxation of the defect in the perfect supercell, with a search for lower electronic states, in our DFT code (216 atoms): 29 s on one H100.", "PBEsol single point of the host alone in the perfect supercell, on a finer mesh, in our DFT code (216 atoms): 20 s on one H200.", "PBEsol single point of the defect in the perfect supercell, on a finer mesh, in our DFT code (216 atoms): 20 s on one H100.", "r²SCAN single point of the defect in the perfect supercell, with a search for lower electronic states, in our DFT code (216 atoms): 43 s on one H100.", "r²SCAN single point of the host alone in the perfect supercell, with a search for lower electronic states, in our DFT code (216 atoms): 1,587 s on 16 vCPUs (AMD EPYC).", "RPBE single point of the defect in the perfect supercell, with a search for lower electronic states, in our DFT code (216 atoms): 25 s on one H100.", "RPBE single point of the host alone in the perfect supercell, with a search for lower electronic states, in our DFT code (216 atoms): 688 s on 16 vCPUs (AMD EPYC)."]}